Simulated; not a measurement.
{"material": "P2/c MgWO₄(010) on P4₁2₁2 TeO₂(101)", "family": "junctions of semiconductors and insulators", "design": {"substrate": "TeO2", "film": "MgWO4", "fit": 1}, "method": "One abrupt interface between two stoichiometric slabs in vacuum, at 0 K, with the film strained to the substrate. Indices are on the axes of each space group's standard setting. Each crystal was relaxed beforehand in r²SCAN+rVV10 in VASP. The learned potential PET-MAD ranked its faces and endings, and with D3 chose the arrangement, and but for magnetic metals and some other magnets set the film's thinning and inner displacements and each slab's far face, which DFT holds as they are. r²SCAN+rVV10 in our DFT code (PAW, 480 eV, dipole correction) relaxed up to 6 Å on each side of the interface, and the same atoms of each slab alone, for up to three pairs of endings. The values are those of the pair with the highest work of separation less the cost of its two cuts, which is the potential's less what the bare slabs gain in DFT. Band edges are those of the unstrained bulk crystals in HSE06, plus any spin–orbit shift from r²SCAN in VASP, lined up by the atoms' potentials in each slab's middle, and followed to the interface along any field there.", "check_against_measurements": {"summary": "The valence offsets were compared with published measurements on 103 pairs, whatever face was measured, and the conduction offsets on 40, many of them derived from measured gaps. They were 0.91 and 0.93 eV off (root mean square). Half of the valence offsets were within 0.38 eV, but 19 missed by over 1 eV, and the worst by 3.9 eV. Sorted afterwards, those with a face that is said to be made neutral by a partly filled plane, or with a warning of a field, did no better than predicting no change, and those with a gap of over 6 eV were about 1.2 eV off. The work and the dipole are unchecked. About a fifth of the library was added after this comparison: most of its magnets, ordered alloys and semimetals, every crystal of over 24 atoms, and those with Pr, Nd or a noble gas.", "properties": {"valence offset": {"bar": "missed, with a mean error in a change of 0.92 eV, against a bar of 0.35 and 1.76 for predicting no change", "least_change_taken_as_resolved": "0.95 eV"}, "conduction offset": {"bar": "missed, with a mean error in a change of 0.70 eV, against a bar of 0.35 and 1.42 for predicting no change", "least_change_taken_as_resolved": "0.95 eV"}}}, "warnings": ["Nothing tests how far the two crystals would react in time, or whether this interface could be grown. Other faces, endings or oxygen contents can give very different values."], "substrate": {"formula": "TeO2", "space_group": "P4_12_12", "lattice_lengths_A": [4.776, 4.776, 7.6], "face": "(101)", "cells_in_the_ending": 1, "outer_planes_before_relaxing": "TeO₂, TeO at 0.9 Å, O at 1.2 Å, TeO at 1.7 Å", "on_the_relaxed_bare_face": "each element's outermost atom lies at a depth of 0.0 Å for O and 0.1 Å for Te", "hse06_gap_eV": 4.13, "r2scan_rvv10_gap_without_spin_orbit_coupling_eV": 3.46, "spin_orbit_coupling_included": true, "bare_ionisation_energy_eV": 7.07, "bare_electron_affinity_eV": 2.94}, "film": {"formula": "MgWO4", "space_group": "P2/c", "lattice_lengths_A": [4.658, 5.651, 4.908], "face": "(010)", "cells_in_the_ending": 1, "outer_planes_before_relaxing": "MgO₂, W at 1.1 Å, O₂ at 1.5 Å, O₂ at 2.7 Å", "on_the_relaxed_bare_face": "each element's outermost atom lies at a depth of 0.0 Å for O, 0.5 Å for Mg and 1.1 Å for W", "note": "The lattice lengths are the unstrained crystal's, and the bare levels the strained film's.", "hse06_gap_eV": 4.81, "r2scan_rvv10_gap_without_spin_orbit_coupling_eV": 3.78, "spin_orbit_coupling_included": true, "bare_ionisation_energy_eV": 7.8, "bare_electron_affinity_eV": 2.99}, "fit": "2 cells of MgWO₄(010) on 1 of TeO₂(101), with [001] along [010], in 42.9 Å² and 156 atoms; the film is strained by −2.6% and −3.8% in the plane and +3.3% along its normal", "values": {"valence_offset_eV": -0.28, "conduction_offset_eV": 0.4, "work_of_separation_J_per_m2": 0.66, "shortest_distance_across_A": 2.18, "interface_dipole_eV": 0.45, "alignment": "straddling (type I), with the lower conduction edge in TeO₂ and the higher valence edge in TeO₂"}, "standard_errors": {}, "definitions": {"valence_offset_eV": "The film's valence edge less the substrate's.", "conduction_offset_eV": "The film's conduction edge less the substrate's.", "work_of_separation_J_per_m2": "The energy to part the interface into two relaxed slabs, with the film still strained.", "shortest_distance_across_A": "The shortest distance between an atom of the substrate and one of the film.", "interface_dipole_eV": "How far joining raises the film's levels against the substrate's, from where a common vacuum level puts them."}, "search": ["the learned potential PET-MAD, with D3's dispersion, relaxed 32 placings, and has a work of separation of 0.69 J/m² for this one", "TeO₂ ends, before relaxing and in one cell of its face, in TeO₂, TeO at 0.9 Å, O at 1.2 Å, TeO at 1.7 Å", "MgWO₄ ends, before relaxing and in one cell of its face, in MgO₂, W at 1.1 Å, O₂ at 1.5 Å, O₂ at 2.7 Å"], "other_endings": [], "bonding": "shortest distance across 2.18 Å (Mg–O, the film's atom first); contacts within 1.17 times their covalent radii and 0.7 Å of both atoms' shortest: Mg–O 4.7 per nm² at 2.18–2.21 Å", "structure": {"cell_A": [[4.776, 0.0, 0.0], [0.0, 8.976, 0.0], [0.0, 0.0, 56.0]], "symbols": "Te O O O Te O O Te O O O Te Te O O O Te O O Te O O O Te Te O O O Te O O Te O O O Te Te O O O Te O O Te O O O Te Te O O O Te O O Te O O O Te O O Mg W O O O O W Mg O O O O Mg W O O O O W Mg O O O O Mg W O O O O W Mg O O O O Mg W O O O O W Mg O O O O Mg W O O O O W Mg O O O O Mg W O O O O W Mg O O O O Mg W O O O O W Mg O O O O Mg W O O O O W Mg O O", "substrate_atoms": 60, "positions_from_the_learned_potential_A": [[4.73, 7.47, 6.73], [0.72, 5.41, 6.87], [3.87, 0.23, 6.63], [4.03, 2.97, 7.13], [2.68, 1.7, 7.46], [3.37, 6.71, 7.81], [1.03, 8.15, 8.22], [0.17, 4.39, 8.36], [1.56, 3.12, 8.61], [1.62, 5.57, 9.5], [3.11, 1.05, 9.2], [2.27, 7.32, 9.49], [4.69, 1.4, 10.64], [0.66, 7.74, 10.8], [4.13, 3.18, 10.86], [3.63, 5.8, 11.36], [2.5, 4.29, 11.66], [3.54, 0.51, 11.87], [1.16, 1.86, 12.29], [0.11, 7.05, 12.49], [1.23, 5.57, 12.78], [1.73, 8.14, 13.3], [3.04, 3.69, 13.37], [2.28, 0.96, 13.5], [4.67, 3.95, 14.7], [0.66, 1.22, 14.83], [4.12, 5.74, 14.9], [3.62, 8.32, 15.42], [2.5, 6.83, 15.71], [3.54, 3.05, 15.91], [1.16, 4.4, 16.33], [0.11, 0.62, 16.53], [1.23, 8.11, 16.82], [1.73, 1.71, 17.34], [3.04, 6.23, 17.41], [2.28, 3.5, 17.55], [4.67, 6.49, 18.74], [0.66, 3.76, 18.88], [4.12, 8.29, 18.94], [3.62, 1.88, 19.46], [2.5, 0.4, 19.75], [3.54, 5.59, 19.96], [1.16, 6.94, 20.38], [0.11, 3.17, 20.6], [1.25, 1.68, 20.89], [1.73, 4.28, 21.41], [3.02, 8.71, 21.44], [2.3, 6.07, 21.61], [4.72, 0.09, 22.69], [0.85, 6.39, 23.14], [4.08, 1.84, 22.84], [3.94, 4.36, 23.7], [2.57, 3.06, 23.89], [3.52, 8.17, 23.93], [1.05, 0.52, 24.36], [0.35, 5.73, 24.87], [1.6, 4.34, 25.15], [1.83, 7.03, 25.7], [2.98, 2.08, 25.45], [2.46, 8.86, 25.43], [3.3, 5.56, 49.37], [1.57, 3.4, 49.37], [0.05, 6.72, 48.86], [2.43, 4.48, 48.26], [0.96, 5.5, 47.71], [3.91, 3.46, 47.71], [1.54, 3.46, 46.54], [3.33, 5.5, 46.53], [0.05, 4.48, 46.04], [2.43, 2.24, 45.19], [4.09, 3.33, 44.9], [0.78, 5.63, 44.9], [3.15, 5.63, 43.5], [1.72, 3.33, 43.5], [0.05, 6.72, 43.24], [2.43, 4.48, 42.34], [0.91, 5.5, 41.89], [3.96, 3.47, 41.89], [1.57, 3.47, 40.68], [3.3, 5.49, 40.68], [0.05, 4.48, 40.23], [2.43, 2.24, 39.33], [4.11, 3.33, 39.07], [0.77, 5.62, 39.07], [3.15, 5.63, 37.66], [1.72, 3.33, 37.66], [0.05, 6.72, 37.4], [2.43, 4.48, 36.5], [0.91, 5.5, 36.05], [3.96, 3.47, 36.05], [1.57, 3.47, 34.85], [3.3, 5.49, 34.84], [0.05, 4.48, 34.4], [2.43, 2.24, 33.5], [4.11, 3.33, 33.23], [0.77, 5.62, 33.23], [3.17, 5.64, 31.85], [1.71, 3.31, 31.83], [0.04, 6.74, 31.56], [2.43, 4.49, 30.7], [0.92, 5.48, 30.27], [3.95, 3.45, 30.26], [1.56, 3.42, 29.02], [3.28, 5.47, 29.06], [0.02, 4.41, 28.6], [2.42, 2.29, 27.6], [4.02, 3.38, 27.42], [0.78, 5.55, 27.47], [3.3, 1.07, 49.37], [1.57, 7.89, 49.37], [0.05, 2.24, 48.86], [2.43, 8.97, 48.26], [0.96, 1.01, 47.71], [3.91, 7.95, 47.71], [1.54, 7.95, 46.54], [3.33, 1.01, 46.53], [0.05, 8.97, 46.04], [2.43, 6.73, 45.19], [4.09, 7.81, 44.9], [0.78, 1.14, 44.9], [3.15, 1.14, 43.5], [1.72, 7.82, 43.5], [0.05, 2.24, 43.24], [2.43, 8.97, 42.34], [0.91, 1.01, 41.89], [3.96, 7.95, 41.89], [1.57, 7.95, 40.68], [3.3, 1.01, 40.68], [0.05, 8.97, 40.23], [2.43, 6.73, 39.33], [4.11, 7.82, 39.07], [0.77, 1.14, 39.07], [3.15, 1.14, 37.66], [1.72, 7.82, 37.66], [0.05, 2.24, 37.4], [2.43, 8.97, 36.5], [0.91, 1.01, 36.05], [3.96, 7.95, 36.05], [1.57, 7.95, 34.85], [3.3, 1.01, 34.84], [0.05, 8.97, 34.4], [2.43, 6.73, 33.5], [4.11, 7.82, 33.23], [0.77, 1.14, 33.23], [3.16, 1.14, 31.78], [1.7, 7.83, 31.81], [0.06, 2.22, 31.56], [2.42, 8.97, 30.64], [0.91, 0.99, 30.17], [3.95, 7.96, 30.19], [1.55, 7.93, 29.0], [3.31, 1.01, 28.9], [0.04, 8.95, 28.5], [2.38, 6.64, 27.76], [4.02, 7.78, 27.4], [0.9, 1.0, 27.31]], "relaxed_positions_A": [[4.73, 7.47, 6.73], [0.72, 5.41, 6.87], [3.87, 0.23, 6.63], [4.03, 2.97, 7.13], [2.68, 1.7, 7.46], [3.37, 6.71, 7.81], [1.03, 8.15, 8.22], [0.17, 4.39, 8.36], [1.56, 3.12, 8.61], [1.62, 5.57, 9.5], [3.11, 1.05, 9.2], [2.27, 7.32, 9.49], [4.69, 1.4, 10.64], [0.66, 7.74, 10.8], [4.13, 3.18, 10.86], [3.63, 5.8, 11.36], [2.5, 4.29, 11.66], [3.54, 0.51, 11.87], [1.16, 1.86, 12.29], [0.11, 7.05, 12.49], [1.23, 5.57, 12.78], [1.73, 8.14, 13.3], [3.04, 3.69, 13.37], [2.28, 0.96, 13.5], [4.67, 3.95, 14.7], [0.66, 1.22, 14.83], [4.12, 5.74, 14.9], [3.62, 8.32, 15.42], [2.5, 6.83, 15.71], [3.54, 3.05, 15.91], [1.16, 4.4, 16.33], [0.11, 0.62, 16.53], [1.23, 8.11, 16.82], [1.73, 1.71, 17.34], [3.04, 6.23, 17.41], [2.28, 3.5, 17.55], [4.67, 6.49, 18.74], [0.66, 3.76, 18.88], [4.12, 8.29, 18.94], [3.62, 1.88, 19.46], [2.5, 0.4, 19.75], [3.54, 5.59, 19.96], [1.16, 6.94, 20.38], [0.11, 3.17, 20.6], [1.24, 1.68, 20.88], [1.72, 4.28, 21.42], [3.02, 8.72, 21.44], [2.3, 6.06, 21.6], [4.72, 0.09, 22.68], [0.83, 6.39, 23.12], [4.07, 1.83, 22.86], [3.95, 4.34, 23.7], [2.57, 3.06, 23.9], [3.54, 8.16, 23.92], [1.07, 0.5, 24.32], [0.34, 5.73, 24.84], [1.62, 4.39, 25.12], [1.82, 7.05, 25.69], [2.95, 2.11, 25.46], [2.47, 8.84, 25.41], [3.3, 5.54, 49.38], [1.56, 3.38, 49.38], [0.04, 6.7, 48.88], [2.43, 4.46, 48.27], [0.95, 5.48, 47.72], [3.9, 3.44, 47.72], [1.53, 3.44, 46.55], [3.32, 5.47, 46.55], [0.04, 4.46, 46.06], [2.43, 2.22, 45.21], [4.08, 3.3, 44.92], [0.78, 5.61, 44.92], [3.15, 5.6, 43.51], [1.71, 3.31, 43.52], [0.04, 6.7, 43.25], [2.43, 4.46, 42.35], [0.9, 5.47, 41.9], [3.95, 3.45, 41.9], [1.56, 3.44, 40.7], [3.29, 5.47, 40.69], [0.04, 4.46, 40.25], [2.43, 2.22, 39.35], [4.1, 3.31, 39.08], [0.76, 5.6, 39.08], [3.15, 5.6, 37.68], [1.71, 3.31, 37.68], [0.04, 6.7, 37.41], [2.43, 4.46, 36.51], [0.9, 5.47, 36.07], [3.95, 3.45, 36.07], [1.56, 3.44, 34.86], [3.29, 5.47, 34.86], [0.04, 4.46, 34.41], [2.43, 2.22, 33.51], [4.1, 3.31, 33.25], [0.76, 5.6, 33.25], [3.16, 5.62, 31.85], [1.7, 3.29, 31.84], [0.03, 6.71, 31.56], [2.43, 4.46, 30.71], [0.91, 5.46, 30.27], [3.95, 3.43, 30.27], [1.56, 3.4, 29.03], [3.29, 5.46, 29.06], [0.03, 4.41, 28.6], [2.42, 2.28, 27.6], [4.03, 3.37, 27.44], [0.8, 5.53, 27.47], [3.3, 1.05, 49.38], [1.56, 7.86, 49.38], [0.04, 2.22, 48.88], [2.43, 8.95, 48.27], [0.95, 0.99, 47.72], [3.9, 7.93, 47.72], [1.53, 7.93, 46.55], [3.32, 0.99, 46.55], [0.04, 8.95, 46.06], [2.43, 6.7, 45.21], [4.08, 7.79, 44.92], [0.78, 1.12, 44.92], [3.15, 1.12, 43.51], [1.71, 7.8, 43.52], [0.04, 2.22, 43.25], [2.43, 8.95, 42.35], [0.9, 0.99, 41.9], [3.95, 7.93, 41.9], [1.56, 7.93, 40.7], [3.29, 0.99, 40.69], [0.04, 8.95, 40.25], [2.43, 6.7, 39.35], [4.1, 7.8, 39.08], [0.76, 1.12, 39.08], [3.15, 1.12, 37.68], [1.71, 7.8, 37.68], [0.04, 2.22, 37.41], [2.43, 8.95, 36.51], [0.9, 0.99, 36.07], [3.95, 7.93, 36.07], [1.56, 7.93, 34.86], [3.29, 0.99, 34.86], [0.04, 8.95, 34.41], [2.43, 6.7, 33.51], [4.1, 7.8, 33.25], [0.76, 1.12, 33.25], [3.15, 1.12, 31.79], [1.7, 7.81, 31.81], [0.05, 2.2, 31.56], [2.42, 8.94, 30.64], [0.9, 0.98, 30.18], [3.94, 7.95, 30.19], [1.55, 7.91, 29.0], [3.31, 1.0, 28.91], [0.04, 8.94, 28.5], [2.39, 6.64, 27.75], [4.02, 7.77, 27.4], [0.89, 1.0, 27.31]], "largest_force_eV_per_A": 0.074}, "run_times": ["structure search with the learned potential PET-MAD and D3 (156 atoms): 468 s on 16 vCPUs (AMD EPYC).", "r²SCAN+rVV10 potentials and edges of a bulk crystal in our DFT code, 2 runs (12 atoms): 5 s each on 16 vCPUs (AMD EPYC).", "HSE06 band edges of a bulk crystal in our DFT code, 2 runs (12 atoms): 10 to 13 s each on 16 vCPUs (AMD EPYC).", "r²SCAN+rVV10 relaxation of a slab in our DFT code, 3 runs (60 to 156 atoms): 55 to 415 s each on 16 vCPUs (AMD EPYC, Intel Xeon).", "r²SCAN+rVV10 single point of a slab in our DFT code, 3 runs (60 to 156 atoms): 34 to 230 s each on 16 vCPUs (AMD EPYC, Intel Xeon)."]}